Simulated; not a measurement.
{"formula": "Ca3Cu2", "space_group": "Cmc2_1", "property": "orbital make-up of the electronic states", "method": {"name": "r²SCAN+rVV10, with Löwdin's projections of the states", "program": "our DFT code", "known_error": "In our tests on 61 crystals, our DFT code and VASP agreed within 0.05 eV on a centre and 1 point on a share nine times in ten, but another choice of orbitals often changes a share by 10 to 60% of itself, and typically moves a centre by 0.1 eV, or by 0.3 for an early metal's d and 0.7 for a metal's p."}, "notes": ["Our DFT code projects the states on free atoms' orbitals, made orthogonal by Löwdin's method, and our own script averages over energy, so counts and shares are approximate.", "A shell's centre is the mean energy of the middle 80% of its filled states, over all its element's atoms, and its marks are the means around their 10% and 90% points. Its count includes its share of the bonds, so a formally empty shell has one too.", "Energies are from the Fermi level, and states are counted down to −12 eV. A shell may have gaps between its marks, so its centre is a mean and needn't be a level. Weight in a distant band can pull a mark far out, and the centre too.", "Densities of states are of both spins, and are converged to about 5%, except beside narrow peaks and in dips. Those at the Fermi level are averaged over about 0.1 eV, so beside a steep edge they take in its tail.", "The empty d shell of Ca is projected on for the shares, and not for the counts.", "The d shell of Ca is wide enough to take in part of the neighbours' states, so its weight at the Fermi level can be too high."], "caution": "Some of these results are doubtful; see the notes after them.", "values": {"filled_shells": {"Cu 3d": {"electrons_per_atom": 9.9, "centre_eV": -3.08, "lower_mark_eV": -3.6, "upper_mark_eV": -2.4}}, "states_at_the_fermi_level_per_eV_per_atom": 0.64, "mean_states_per_eV_per_atom_in_ranges_from_the_fermi_level": {"−1.5 to 0 eV": 0.46, "−0.3 to 0 eV": 0.56, "0 to 0.3 eV": 0.65, "0 to 1.5 eV": 0.95}, "shares_at_the_fermi_level_percent": {"Ca 3d": 51, "Cu 3d": 3, "the rest": 45}, "states_at_the_fermi_level_per_eV_per_atom_of_its_element": {"Ca 3d": 0.55, "Cu 3d": 0.056}}, "structure": {"cell": {"a": 4.149, "b": 22.192, "c": 5.934}, "sites": [["Ca", "4a", 0, 0.056, -0.0023], ["Ca", "4a", 0, 0.2258, 0.2389], ["Ca", "4a", 0, 0.3958, 0], ["Cu", "4a", 0, 0.1733, 0.766], ["Cu", "4a", 0, 0.3466, 0.4726]], "relaxed_in": "r²SCAN+rVV10", "starting_structure": "a guess, made by putting other elements into another crystal's structure, and relaxing or resizing it with learned potentials"}, "ground_state": {"method": "r²SCAN+rVV10", "program": "our DFT code", "energy_above_hull_meV_per_atom": 0, "magnetic_order": "none"}, "notes_on_the_results": {"notes": ["Within 1.5 eV of the Fermi level the density of states, per eV and atom and averaged over about 0.1 eV, is highest (1.24) at +1.20 eV. Within 1.5 eV of the Fermi level it is lowest (0.37) at −0.90 eV.", "The rest of the states lies in shells that aren't named, such as most elements' outer s, or in no orbital, as between the atoms. At the Fermi level it is so large that the named shells are a poor description. Most metals' empty p shells aren't projected on, so their neighbours' counts and shares take in part of that weight.", "The remaining notes are on the crystal's structure and ground state.", "Learned potentials relaxed some other structures of this formula and put them higher, and DFT didn't calculate them, so one may still be lower."]}, "run_times": {"this_property": ["Our DFT code, r²SCAN+rVV10 single point with density of states, 2 runs (10 atoms, 486 k-points, 2,816-point k-mesh for the density of states): 1.9 to 2.2 min each on 16 vCPUs (AMD EPYC).", "Of these, the runs added for the analysis of the shells (methods run: r²SCAN+rVV10) used 35 vCPU-minutes.", "Of these, the runs added for the analysis of the Fermi level (methods run: r²SCAN+rVV10) used 30 vCPU-minutes.", "A calculation may also rest on runs that weren't added for it."]}}